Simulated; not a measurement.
{"material": "F-43m BAs(110) on P-43m Cu₃TaSe₄(110)", "family": "junctions of semiconductors and insulators", "design": {"substrate": "Cu3TaSe4", "film": "BAs", "fit": 1}, "method": "One abrupt interface between two stoichiometric slabs in vacuum, at 0 K, with the film strained to the substrate. Indices are on the axes of each space group's standard setting. Each crystal was relaxed beforehand in r²SCAN+rVV10 in VASP. The learned potential PET-MAD ranked its faces and endings, and with D3 chose the arrangement, and but for magnetic metals and some other magnets set the film's thinning and inner displacements and each slab's far face, which DFT holds as they are. r²SCAN+rVV10 in our DFT code (PAW, 480 eV, dipole correction) relaxed up to 6 Å on each side of the interface, and the same atoms of each slab alone, for up to three pairs of endings. The values are those of the pair with the highest work of separation less the cost of its two cuts, which is the potential's less what the bare slabs gain in DFT. That pair's bare substrate is then looked up in a table, made once beforehand, of the slabs that this library's calculations relaxed for the same cut of that face. The lowest in the same cell and on the same k-mesh is taken, unless one on another mesh, or in a smaller cell that tiles this one, is clearly lower. Any with more paired anions is passed over. The table's slab is run as it stands, in this cell and on this k-mesh, and here it's 0.12 J/m² lower than the search's own. So the work of separation, the substrate's bare levels and the dipole are that slab's. The bare film is the search's own, and may not be its lowest. The field that carries the joined cell's band edges to the interface is still fitted with the search's own slab. Band edges are those of the unstrained bulk crystals in HSE06, plus any spin–orbit shift, lined up by the atoms' potentials in each slab's middle, and followed to the interface along any field there. The spin–orbit shifts of Cu₃TaSe₄ and BAs are from r²SCAN in VASP.", "check_against_measurements": {"summary": "The valence offsets were compared with published measurements on 103 pairs, whatever face was measured, and the conduction offsets on 40, many of them derived from measured gaps. They were 0.91 and 0.93 eV off (root mean square). Half of the valence offsets were within 0.38 eV, but 19 missed by over 1 eV, and the worst by 3.9 eV. Sorted afterwards, those with a face that is said to be made neutral by a partly filled plane, or with a warning of a field, did no better than predicting no change, and those with a gap of over 6 eV were about 1.2 eV off. The work and the dipole are unchecked. About a fifth of the library was added after this comparison: most of its magnets, ordered alloys and semimetals, every crystal of over 24 atoms, and those with Pr, Nd or a noble gas.", "properties": {"valence offset": {"bar": "missed, with a mean error in a change of 0.92 eV, against a bar of 0.35 and 1.76 for predicting no change", "least_change_taken_as_resolved": "0.95 eV"}, "conduction offset": {"bar": "missed, with a mean error in a change of 0.70 eV, against a bar of 0.35 and 1.42 for predicting no change", "least_change_taken_as_resolved": "0.95 eV"}}}, "known_limit": "Our DFT code often warns that a k-mesh, which is shifted off Γ, lacks the crystal's symmetry. For 107 bulk crystals with that warning, the HSE06 gaps were within 0.1 eV of VASP's. Its effect on the slabs is untested.", "warnings": ["Nothing tests how far the two crystals would react in time, or whether this interface could be grown. Other faces, endings or oxygen contents can give very different values."], "caution": "Some of these results are doubtful; see the notes after them.", "substrate": {"formula": "Cu3TaSe4", "space_group": "P-43m", "lattice_lengths_A": [5.619, 5.619, 5.619], "face": "(110)", "cells_in_the_ending": 1, "outer_planes_before_relaxing": "CuSe, CuTaSe₂ at 2.0 Å (the cut goes through a plane of Cu₂Se₂, and leaves it partly filled, with CuSe)", "on_the_relaxed_bare_face": "each element's outermost atom lies at a depth of 0.0 Å for Se, 1.9 Å for Ta and 2.0 Å for Cu", "hse06_gap_eV": 2.39, "r2scan_rvv10_gap_without_spin_orbit_coupling_eV": 1.74, "spin_orbit_coupling_included": true, "bare_ionisation_energy_eV": 7.17, "bare_electron_affinity_eV": 4.78}, "film": {"formula": "BAs", "space_group": "F-43m", "lattice_lengths_A": [4.78, 4.78, 4.78], "face": "(110)", "cells_in_the_ending": 1, "outer_planes_before_relaxing": "BAs, BAs at 1.7 Å", "on_the_relaxed_bare_face": "each element's outermost atom lies at a depth of 0.0 Å for As and 0.6 Å for B", "note": "The lattice lengths are the unstrained crystal's, and the bare levels the strained film's.", "hse06_gap_eV": 1.75, "r2scan_rvv10_gap_without_spin_orbit_coupling_eV": 1.34, "spin_orbit_coupling_included": true, "bare_ionisation_energy_eV": 5.17, "bare_electron_affinity_eV": 3.42}, "fit": "3 cells of BAs(110) on 1 of Cu₃TaSe₄(110), with [1-1-2] along [001], in 44.7 Å² and 124 atoms; the film is strained by −4.0% and −4.0% in the plane and +1.5% along its normal", "values": {"valence_offset_eV": 0.64, "conduction_offset_eV": 0.0, "work_of_separation_J_per_m2": 0.63, "shortest_distance_across_A": 2.06, "interface_dipole_eV": -1.36, "alignment": "between types I and II, as the two conduction edges are nearly level"}, "standard_errors": {}, "definitions": {"valence_offset_eV": "The film's valence edge less the substrate's.", "conduction_offset_eV": "The film's conduction edge less the substrate's.", "work_of_separation_J_per_m2": "The energy to part the interface into two relaxed slabs, with the film still strained.", "shortest_distance_across_A": "The shortest distance between an atom of the substrate and one of the film.", "interface_dipole_eV": "How far joining raises the film's levels against the substrate's, from where a common vacuum level puts them."}, "search": ["the learned potential PET-MAD, with D3's dispersion, relaxed 32 placings, and has a work of separation of 0.88 J/m² for this one, against its own bare slabs", "Cu₃TaSe₄ ends, before relaxing and in one cell of its face, in CuSe, CuTaSe₂ at 2.0 Å (the cut goes through a plane of Cu₂Se₂, and leaves it partly filled, with CuSe)", "BAs ends, before relaxing and in one cell of its face, in BAs, BAs at 1.7 Å"], "other_endings": [], "bonding": "shortest distance across 2.06 Å (B–Se, the film's atom first); contacts within 1.17 times their covalent radii and 0.7 Å of both atoms' shortest: B–Se 2.2 per nm² at 2.06 Å, B–Cu 2.2 per nm² at 2.14 Å, As–Cu 4.5 per nm² at 2.55–2.64 Å", "structure": {"cell_A": [[5.619, 0.0, 0.0], [0.0, 7.947, 0.0], [0.0, 0.0, 57.6]], "symbols": "Se Cu Cu Ta Se Se Se Cu Cu Se Cu Ta Se Se Se Cu Cu Se Cu Ta Se Se Se Cu Cu Se Cu Ta Se Se Se Cu Cu Se Cu Ta Se Se Cu Se B As B As B As B As B As B As B As B As B As B As B As B As B As B As B As B As B As B As B As B As B As B As B As B As B As B As B As B As B As B As B As B As B As B As B As B As B As B As B As B As B As B As", "substrate_atoms": 40, "positions_from_the_learned_potential_A": [[4.29, 4.2, 6.86], [3.06, 6.09, 7.36], [0.01, 4.0, 8.88], [2.81, 3.97, 8.82], [1.39, 6.02, 8.97], [1.41, 2.01, 8.81], [4.22, 0.0, 10.85], [2.75, 1.96, 10.83], [2.86, 5.93, 10.9], [4.2, 3.93, 10.84], [0.0, 0.0, 12.84], [2.81, 0.0, 12.84], [1.4, 2.0, 12.84], [1.4, 5.95, 12.84], [4.22, 3.97, 14.82], [2.81, 5.96, 14.83], [2.81, 1.99, 14.83], [4.22, 0.0, 14.84], [0.0, 3.97, 16.82], [2.81, 3.97, 16.82], [1.4, 5.97, 16.82], [1.4, 1.98, 16.82], [4.22, 0.0, 18.79], [2.81, 1.99, 18.8], [2.81, 5.96, 18.8], [4.22, 3.97, 18.82], [0.0, 0.0, 20.79], [2.81, 0.0, 20.79], [1.4, 2.0, 20.79], [1.4, 5.95, 20.79], [4.14, 3.99, 22.81], [2.79, 5.97, 22.8], [2.81, 2.0, 22.76], [4.22, 0.0, 22.79], [0.03, 3.8, 24.63], [2.8, 3.93, 24.88], [1.27, 5.88, 24.67], [1.5, 1.9, 24.73], [1.85, 5.93, 26.93], [4.41, 3.2, 26.59], [0.63, 6.96, 50.16], [2.39, 6.22, 50.74], [5.06, 4.14, 48.82], [5.09, 6.15, 48.79], [0.38, 6.79, 47.06], [2.28, 6.15, 47.09], [3.19, 6.78, 45.36], [5.09, 6.14, 45.36], [0.38, 6.78, 43.65], [2.28, 6.14, 43.65], [3.19, 6.78, 41.93], [5.09, 6.14, 41.93], [0.38, 6.78, 40.22], [2.28, 6.14, 40.22], [5.06, 4.13, 38.5], [5.09, 6.14, 38.5], [0.38, 6.78, 36.79], [2.28, 6.14, 36.79], [3.19, 6.78, 35.07], [5.09, 6.14, 35.07], [0.38, 6.78, 33.36], [2.28, 6.14, 33.36], [3.2, 6.79, 31.67], [5.1, 6.15, 31.64], [0.38, 6.77, 29.9], [2.31, 6.15, 29.94], [3.23, 6.75, 28.23], [5.18, 6.19, 28.08], [4.38, 1.66, 50.16], [0.51, 0.92, 50.74], [3.19, 6.79, 48.82], [3.22, 0.85, 48.79], [4.12, 1.49, 47.06], [0.41, 0.85, 47.09], [1.32, 1.48, 45.36], [3.21, 0.84, 45.36], [4.13, 1.48, 43.65], [0.4, 0.84, 43.65], [1.32, 1.48, 41.93], [3.21, 0.84, 41.93], [4.13, 1.48, 40.22], [0.4, 0.84, 40.22], [3.19, 6.78, 38.5], [3.21, 0.84, 38.5], [4.13, 1.48, 36.79], [0.4, 0.84, 36.79], [1.32, 1.48, 35.07], [3.21, 0.84, 35.07], [4.13, 1.48, 33.36], [0.4, 0.84, 33.36], [1.31, 1.48, 31.65], [3.21, 0.84, 31.64], [4.11, 1.48, 29.9], [0.39, 0.84, 29.91], [1.55, 1.68, 28.51], [3.25, 0.82, 28.1], [2.51, 4.31, 50.16], [4.26, 3.57, 50.74], [1.32, 1.49, 48.82], [1.34, 3.5, 48.79], [2.25, 4.14, 47.06], [4.15, 3.5, 47.09], [5.06, 4.13, 45.36], [1.34, 3.49, 45.36], [2.25, 4.13, 43.65], [4.15, 3.49, 43.65], [5.06, 4.13, 41.93], [1.34, 3.49, 41.93], [2.25, 4.13, 40.22], [4.15, 3.49, 40.22], [1.32, 1.48, 38.5], [1.34, 3.49, 38.5], [2.25, 4.13, 36.79], [4.15, 3.49, 36.79], [5.06, 4.13, 35.07], [1.34, 3.49, 35.07], [2.25, 4.13, 33.36], [4.15, 3.49, 33.36], [5.07, 4.13, 31.65], [1.35, 3.49, 31.65], [2.27, 4.14, 29.96], [4.16, 3.49, 29.94], [5.11, 4.17, 28.27], [1.44, 3.63, 28.14]], "relaxed_positions_A": [[4.29, 4.2, 6.86], [3.06, 6.09, 7.36], [0.01, 4.0, 8.88], [2.81, 3.97, 8.82], [1.39, 6.02, 8.97], [1.41, 2.01, 8.81], [4.22, 0.0, 10.85], [2.75, 1.96, 10.83], [2.86, 5.93, 10.9], [4.2, 3.93, 10.84], [0.0, 0.0, 12.84], [2.81, 0.0, 12.84], [1.4, 2.0, 12.84], [1.4, 5.95, 12.84], [4.22, 3.97, 14.82], [2.81, 5.96, 14.83], [2.81, 1.99, 14.83], [4.22, 0.0, 14.84], [0.0, 3.97, 16.82], [2.81, 3.97, 16.82], [1.4, 5.97, 16.82], [1.4, 1.98, 16.82], [4.22, 0.0, 18.79], [2.81, 1.99, 18.8], [2.81, 5.96, 18.8], [4.22, 3.97, 18.82], [0.0, 0.0, 20.79], [2.81, 0.0, 20.79], [1.4, 2.0, 20.79], [1.4, 5.95, 20.79], [4.18, 3.99, 22.73], [2.83, 5.97, 22.76], [2.83, 2.01, 22.76], [4.23, 0.01, 22.78], [0.05, 3.86, 24.6], [2.83, 3.96, 24.81], [1.33, 5.94, 24.67], [1.51, 1.94, 24.73], [1.87, 5.76, 26.95], [4.39, 3.29, 26.55], [0.63, 6.94, 50.2], [2.38, 6.19, 50.78], [5.06, 4.12, 48.87], [5.09, 6.12, 48.83], [0.37, 6.76, 47.1], [2.28, 6.12, 47.13], [3.19, 6.76, 45.41], [5.08, 6.11, 45.4], [0.38, 6.76, 43.69], [2.27, 6.11, 43.69], [3.19, 6.76, 41.98], [5.08, 6.11, 41.97], [0.38, 6.76, 40.26], [2.27, 6.11, 40.26], [5.06, 4.11, 38.55], [5.08, 6.11, 38.54], [0.38, 6.76, 36.83], [2.27, 6.11, 36.83], [3.19, 6.76, 35.12], [5.08, 6.11, 35.11], [0.38, 6.76, 33.4], [2.27, 6.11, 33.4], [3.19, 6.77, 31.71], [5.09, 6.12, 31.68], [0.37, 6.76, 29.95], [2.28, 6.12, 30.02], [3.21, 6.72, 28.33], [5.17, 6.16, 28.13], [4.38, 1.64, 50.2], [0.51, 0.89, 50.78], [3.19, 6.76, 48.87], [3.21, 0.82, 48.83], [4.12, 1.46, 47.1], [0.4, 0.82, 47.13], [1.31, 1.46, 45.41], [3.21, 0.82, 45.4], [4.12, 1.46, 43.69], [0.4, 0.82, 43.69], [1.31, 1.46, 41.98], [3.21, 0.82, 41.97], [4.12, 1.46, 40.26], [0.4, 0.82, 40.26], [3.19, 6.76, 38.55], [3.21, 0.82, 38.54], [4.12, 1.46, 36.83], [0.4, 0.82, 36.83], [1.31, 1.46, 35.12], [3.21, 0.82, 35.11], [4.12, 1.46, 33.4], [0.4, 0.82, 33.4], [1.31, 1.46, 31.69], [3.21, 0.82, 31.66], [4.09, 1.45, 29.89], [0.39, 0.83, 29.93], [1.6, 1.64, 28.51], [3.26, 0.76, 27.98], [2.5, 4.29, 50.2], [4.26, 3.54, 50.78], [1.32, 1.47, 48.87], [1.34, 3.47, 48.83], [2.25, 4.11, 47.1], [4.15, 3.47, 47.13], [5.06, 4.11, 45.41], [1.34, 3.46, 45.4], [2.25, 4.11, 43.69], [4.15, 3.46, 43.69], [5.06, 4.11, 41.98], [1.34, 3.46, 41.97], [2.25, 4.11, 40.26], [4.15, 3.46, 40.26], [1.31, 1.46, 38.55], [1.34, 3.46, 38.54], [2.25, 4.11, 36.83], [4.15, 3.46, 36.83], [5.06, 4.11, 35.12], [1.34, 3.46, 35.11], [2.25, 4.11, 33.4], [4.15, 3.46, 33.4], [5.06, 4.11, 31.68], [1.34, 3.46, 31.7], [2.26, 4.13, 30.03], [4.15, 3.46, 29.96], [5.1, 4.16, 28.28], [1.43, 3.61, 28.23]], "largest_force_eV_per_A": 0.042}, "notes_on_the_results": {"warnings": ["Cu₃TaSe₄'s bare levels, and so the dipole, are those of its partly filled plane, and may be far from a real surface's. So may the line-up, where the crystals hardly bond.", "Alone, the slab of BAs has states deep in its gap, as a face that isn't fully reconstructed does. Its bare levels, the dipole and the work may therefore be far from a real surface's, and so may the line-up where the crystals hardly bond.", "The crystals have begun to react or mix, and the values include that. These atoms have lost at least half of their shortest bonds to their own crystal, and are bonded to the other: 1 Cu of Cu₃TaSe₄ (from Se to B).", "Alone, the slab of Cu₃TaSe₄ has rearranged, moving an atom of Cu by 3.9 Å. Its bare levels are that slab's, and the work is measured against it.", "The method joins the film to the table's slab again only where under 0.5 J/m² of work is left, so this joined cell is the search's own, and may not be the lowest. A lower one would have a higher work, and could have another line-up and dipole.", "The comparison with measurements had each search's own bare slabs and joined cell, so it doesn't test a work that is found this way."]}, "run_times": ["structure search with the learned potential PET-MAD and D3 (124 atoms): 259 s on 16 vCPUs (AMD EPYC).", "r²SCAN+rVV10 potentials and edges of a bulk crystal in our DFT code, 2 runs (2 to 8 atoms): 4 to 5 s each on 16 vCPUs (AMD EPYC).", "HSE06 band edges of a bulk crystal in our DFT code, 2 runs (2 to 8 atoms): 8 to 12 s each on 16 vCPUs (AMD EPYC, Intel Xeon).", "r²SCAN+rVV10 relaxation of a slab in our DFT code, 3 runs (40 to 124 atoms): 69 to 357 s each on 16 vCPUs (AMD EPYC, Intel Xeon).", "r²SCAN+rVV10 single point of a slab in our DFT code, 3 runs (40 to 124 atoms): 42 to 472 s each on 16 vCPUs (AMD EPYC, Intel Xeon).", "r²SCAN+rVV10 single point of the table's slab in our DFT code (40 atoms): 54 s on 16 vCPUs (AMD EPYC).", "HSE06 band edges of Cu₃TaSe₄, at listed points and over the zone, in our DFT code (8 atoms): 18 s on 16 vCPUs (AMD EPYC).", "HSE06 band edges of BAs, at listed points and over the zone, in our DFT code (2 atoms): 9 s on 16 vCPUs (AMD EPYC)."]}